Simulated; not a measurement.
{"series": "Pairs of Si on a site of B with a defect on a site of N in zinc-blende BN, at the charge +2", "what_changes": "the partner", "about": "These values are gathered from the members' own records, and the series may have further members that aren't given here. A pair of members is compared in the methods that have both. The methods disagree on it if two put it in opposite orders, each by more than any stated margin, and it's otherwise too close to tell if one is within that margin. Signs are counted likewise. A percentage is null where the mean size is within the margin. Agreement between methods doesn't show that they're right.", "quantities": [{"quantity": "the relaxation volume with the Fermi level tied to the conduction band's edge, in Å³", "methods_and_checks": ["Plane-wave PAW DFT, from supercells' stresses, with each method on its own lattice. Against measurements, and as a share of their mean size, HSE06 missed the volumes of 12 dopants in Si, Ge, GaAs and diamond by 20% on average, the pressure shifts of 16 levels in Si, Ge, GaAs and InP by 19%, and the traceless dipoles of 6 defects in Si and diamond by 26%, with every clear sign right. Most of those levels' shifts are largely the band's own. No other host was checked, and so no oxide or nitride."], "members": [{"member": "O on a site of N", "note": "In the search this pair lay above its separated parts at every Fermi level, so it isn't bound, and would last only while they can't move.", "HSE06": 8.8, "DD-r²SCAN": 8.8, "r²SCAN": 9.0}, {"member": "S on a site of N", "note": "In the search this pair lay above its separated parts at every Fermi level, so it isn't bound, and would last only while they can't move.", "HSE06": 17.7, "DD-r²SCAN": 17.9, "r²SCAN": 18.1}, {"member": "a vacancy of N", "HSE06": 6.1, "DD-r²SCAN": 6.2, "r²SCAN": 6.2}], "agreement": {"margin": 0.7, "all methods": {"on_each_member's_sign": {"agree": 3, "disagree": 0}, "on_each_pair's_order": {"agree": 3, "disagree": 0}}, "DD-r²SCAN against HSE06": {"on_each_member's_sign": {"agree": 3, "disagree": 0}, "on_each_pair's_order": {"agree": 3, "disagree": 0}, "mean_difference": 0.1, "mean_absolute_difference_as_percent_of_the_mean_size": 0.9, "mean_absolute_difference_in_changes_between_members_as_percent_of_their_mean_size": 1.7}, "r²SCAN against HSE06": {"on_each_member's_sign": {"agree": 3, "disagree": 0}, "on_each_pair's_order": {"agree": 3, "disagree": 0}, "mean_difference": 0.233, "mean_absolute_difference_as_percent_of_the_mean_size": 2.1, "mean_absolute_difference_in_changes_between_members_as_percent_of_their_mean_size": 2.6}}}]}